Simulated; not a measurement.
{"material": "Pm-3n Nb₃Sn(111) on Fm-3m CeO₂(111)", "family": "metals on semiconductors and insulators", "design": {"substrate": "CeO2", "film": "Nb3Sn", "fit": 1}, "method": "One abrupt interface between two stoichiometric slabs in vacuum, at 0 K, with the film strained to the substrate. Indices are on the axes of each space group's standard setting. Each crystal was relaxed beforehand in r²SCAN+rVV10 in VASP. The learned potential PET-MAD ranked its faces and endings, and with D3 chose the arrangement, and but for magnetic metals and some other magnets set the film's thinning and inner displacements and each slab's far face, which DFT holds as they are. r²SCAN+rVV10 in our DFT code (PAW, 480 eV, dipole correction) relaxed up to 6 Å on each side of the interface, and the same atoms of each slab alone, for up to three pairs of endings. The values are those of the pair with the highest work of separation less the cost of its two cuts, which is the potential's less what the bare slabs gain in DFT. Band edges are those of the unstrained bulk crystals in HSE06, plus any spin–orbit shift from r²SCAN in VASP, lined up by the atoms' potentials in each slab's middle, and followed to the interface along any field there.", "check_against_measurements": {"summary": "The barriers were compared with published measurements on 249 pairs, whatever face was measured and with a pair's two barriers related by its measured gap, and were 0.45 eV off for electrons and 0.53 for holes (root mean square), with the largest misses on wide gaps. Their differences between two substrates under one metal beat predicting none, though for electrons only narrowly without the gaps of over 5 eV, but those between two metals on one substrate didn't: they were 0.44 eV off against 0.38, though 70% of those measured at 0.2 eV or more had the right sign. The works were compared with those of 62 pairs, mostly from liquid drops on ceramics or glass and then raised by 28% (the median by which the solid metals' calculated surface energies exceed their liquids' measured surface tensions), and were 0.76 J/m² too high on average, most of all on nitrides, SiC and diamond, and their differences were worse than predicting none (1.04 against 0.54 J/m²). The dipole is unchecked. Where two metals' barriers were calculated to differ by 0.65 eV or more, the measured difference was typically a third of that, so a ranking of metals is the calculation's, and may not hold in real contacts. The 25 electron barriers that were calculated at 0.6 eV or less, with 1.5 eV or more for holes, were 0.5 eV too low on average. About a fifth of the library was added after this comparison: most of its magnets, ordered alloys and semimetals, every crystal of over 24 atoms, and those with Pr, Nd or a noble gas. Eleven electron barriers with those metals, seven of them Cr's, were then 0.77 eV off, or 0.43 without Cr on BN, which was 2.2 eV too low. Three more were stopped unfinished.", "properties": {"electron barrier": {"bar": "missed, with an error in a change of substrate of 0.63 eV, against a bar of 0.40 and 1.31 for predicting no change", "least_change_taken_as_resolved": "0.65 eV"}, "hole barrier": {"bar": "missed, with an error in a change of substrate of 0.80 eV, against a bar of 0.40 and 1.71 for predicting no change", "least_change_taken_as_resolved": "0.8 eV"}}, "failed": {"a barrier's change between two metals on one substrate": "an error of 0.44 eV, against a bar of 0.40 and 0.38 for predicting no change", "work of separation": "an error in a change of 1.04 J/m², against a bar of 0.45 and 0.54 for predicting no change"}}, "known_limit": "Against measurements of liquid metals on crystals with a gap, this method's works of separation did worse than predicting no change. They are those of ideal, clean faces, and can be many times the measured ones, above all on diamond, SiC and nitrides.", "warnings": ["Nothing tests how far the two crystals would react in time, or whether this interface could be grown. Other faces, endings or oxygen contents can give very different values."], "caution": "Some of these results are doubtful; see the notes after them.", "substrate": {"formula": "CeO2", "space_group": "Fm-3m", "lattice_lengths_A": [5.422, 5.422, 5.422], "face": "(111)", "cells_in_the_ending": 1, "outer_planes_before_relaxing": "O, Ce at 0.8 Å, O at 1.6 Å", "on_the_relaxed_bare_face": "each element's outermost atom lies at a depth of 0.0 Å for O and 0.8 Å for Ce", "hse06_gap_eV": 3.48, "r2scan_rvv10_gap_without_spin_orbit_coupling_eV": 2.23, "spin_orbit_coupling_included": true, "bare_ionisation_energy_eV": 7.22, "bare_electron_affinity_eV": 3.74}, "film": {"formula": "Nb3Sn", "space_group": "Pm-3n", "lattice_lengths_A": [5.291, 5.291, 5.291], "face": "(111)", "cells_in_the_ending": 1, "outer_planes_before_relaxing": "Nb₃, Sn at 0.8 Å, Nb₃ at 1.5 Å, Sn at 2.3 Å", "on_the_relaxed_bare_face": "each element's outermost atom lies at a depth of 0.0 Å for Nb and 0.5 Å for Sn", "note": "The lattice lengths are the unstrained crystal's, and the bare levels the strained film's.", "bare_work_function_eV": 3.76}, "fit": "1 cell of Nb₃Sn(111) on 4 of CeO₂(111), with [01-1] along [10-1], in 50.9 Å² and 104 atoms; the film is strained by +2.5% and +2.5% in the plane and −2.4% along its normal", "values": {"electron_barrier_eV": 0.7, "hole_barrier_eV": 2.77, "work_of_separation_J_per_m2": 2.38, "shortest_distance_across_A": 1.97, "interface_dipole_eV": -0.69}, "standard_errors": {"electron_barrier_eV": 0.2, "hole_barrier_eV": 0.2, "interface_dipole_eV": 0.28, "shortest_distance_across_A": 0.01}, "definitions": {"electron_barrier_eV": "The substrate's conduction edge less the Fermi level.", "hole_barrier_eV": "The Fermi level less the substrate's valence edge.", "work_of_separation_J_per_m2": "The energy to part the interface into two relaxed slabs, with the film still strained.", "shortest_distance_across_A": "The shortest distance between an atom of the substrate and one of the film.", "interface_dipole_eV": "How far joining raises the film's levels against the substrate's, from where a common vacuum level puts them.", "standard_errors": "Rough allowances for tied endings, a field in a slab, charge in r²SCAN's bands or a semimetal's gap on the k-mesh. They aren't statistical, and leave out the method's own error."}, "search": ["the learned potential PET-MAD, with D3's dispersion, relaxed 32 placings of 2 pairs of endings, and has a work of separation of 2.92 J/m² for this one", "CeO₂ ends, before relaxing and in one cell of its face, in O, Ce at 0.8 Å, O at 1.6 Å", "Nb₃Sn ends, before relaxing and in one cell of its face, in Nb₃, Sn at 0.8 Å, Nb₃ at 1.5 Å, Sn at 2.3 Å"], "other_endings": ["in the same DFT with Nb₃Sn ending in Sn, Nb₃ at 0.8 Å, Sn at 1.5 Å, Nb₃ at 2.3 Å, which ranks 0.03 J/m² behind: electron barrier 0.74 eV, hole barrier 2.74 eV, dipole −0.28 eV and work of separation 2.38 J/m², with a bare work function of 4.20 eV for Nb₃Sn and Nb–O nearest across (its joined cell's furthest atom, of Nb, moved 0.60 Å; less sure, for charge in r²SCAN's own bands)", "another pair of endings ties with the first, in this ranking or in the potential's alone, so its values could have come first"], "bonding": "shortest distance across 1.97 Å (Nb–O, the film's atom first); contacts within 1.17 times their covalent radii and 0.7 Å of both atoms' shortest: Nb–O 15.7 per nm² at 1.97–2.36 Å, Sn–Ce 2.0 per nm² at 3.82 Å", "structure": {"cell_A": [[7.668, 0.0, 0.0], [-3.834, 6.641, 0.0], [0.0, 0.0, 43.2]], "symbols": "O Ce O O Ce O O Ce O O Ce O O Ce O O Ce O O Ce O O Ce O O Ce O O Ce O O Ce O O Ce O O Ce O O Ce O O Ce O O Ce O O Ce O O Ce O O Ce O O Ce O O Ce O O Ce O O Ce O O Ce O Sn Nb Nb Nb Sn Nb Nb Nb Sn Nb Nb Nb Sn Nb Nb Nb Sn Nb Nb Nb Sn Nb Nb Nb Sn Nb Nb Nb Sn Nb Nb Nb", "substrate_atoms": 72, "positions_from_the_learned_potential_A": [[0.0, 0.0, 6.6], [1.92, 1.11, 7.36], [0.0, 2.21, 8.16], [1.92, 1.11, 9.68], [-0.0, 2.22, 10.47], [3.83, 6.64, 11.25], [0.0, 2.21, 12.81], [-0.0, 0.0, 13.59], [1.92, 1.11, 14.38], [-0.0, 0.0, 15.94], [1.92, 1.11, 16.72], [0.0, 2.21, 17.51], [1.9, 1.09, 19.13], [0.01, 2.22, 19.81], [7.58, 0.02, 20.79], [0.13, 2.29, 22.5], [3.72, 6.64, 23.0], [1.53, 1.89, 25.22], [-1.91, 3.32, 6.6], [0.0, 4.43, 7.36], [-1.92, 5.54, 8.16], [0.0, 4.43, 9.68], [-1.92, 5.54, 10.47], [5.75, 3.32, 11.25], [-1.92, 5.53, 12.81], [5.75, 3.32, 13.59], [0.0, 4.43, 14.38], [5.75, 3.32, 15.94], [0.0, 4.43, 16.72], [-1.92, 5.53, 17.51], [-0.01, 4.42, 19.12], [-1.92, 5.55, 19.82], [5.75, 3.3, 20.72], [-1.89, 5.68, 22.3], [-1.91, 3.32, 22.87], [-1.03, 4.86, 24.88], [3.84, 0.0, 6.6], [5.75, 1.11, 7.36], [3.84, 2.21, 8.16], [5.75, 1.11, 9.68], [3.83, 2.22, 10.47], [0.0, 6.64, 11.25], [3.83, 2.21, 12.81], [3.83, 0.0, 13.59], [5.75, 1.11, 14.38], [3.83, 0.0, 15.94], [5.75, 1.11, 16.72], [3.83, 2.21, 17.51], [5.76, 1.12, 19.1], [3.83, 2.2, 19.8], [0.04, 6.63, 20.7], [3.74, 2.12, 22.32], [-0.02, 6.56, 22.98], [5.64, 1.11, 23.76], [1.92, 3.32, 6.6], [3.84, 4.43, 7.36], [1.92, 5.54, 8.16], [3.84, 4.43, 9.68], [1.92, 5.54, 10.47], [1.92, 3.32, 11.25], [1.92, 5.53, 12.81], [1.92, 3.32, 13.59], [3.83, 4.43, 14.38], [1.92, 3.32, 15.94], [3.83, 4.43, 16.72], [1.92, 5.53, 17.51], [3.85, 4.44, 19.12], [1.91, 5.53, 19.82], [1.95, 3.32, 20.7], [1.8, 5.44, 22.4], [2.07, 3.3, 22.99], [3.97, 4.48, 23.79], [-1.68, 3.0, 36.6], [0.37, 0.7, 35.7], [-0.71, 5.92, 35.71], [2.98, 2.38, 35.71], [2.16, 5.22, 35.2], [0.29, 2.9, 34.43], [-2.57, 4.76, 34.44], [4.91, 1.35, 34.43], [2.16, 0.79, 33.47], [0.22, 5.2, 32.96], [3.14, 3.54, 32.97], [6.95, 0.26, 32.96], [-1.68, 3.0, 32.16], [4.1, 0.79, 31.4], [1.18, 2.47, 31.4], [-2.65, 5.74, 31.4], [2.16, 5.21, 30.65], [3.99, 2.98, 29.96], [-0.67, 1.28, 29.92], [-0.69, 4.73, 29.93], [2.15, 0.79, 29.16], [4.1, 5.24, 28.39], [4.96, 0.24, 28.44], [1.2, 3.52, 28.4], [-1.69, 3.01, 27.93], [0.22, 0.86, 26.9], [-0.82, 5.71, 26.9], [2.97, 2.25, 26.67], [2.1, 5.28, 26.24], [0.07, 3.26, 25.66], [4.75, 4.28, 25.66], [5.41, 1.44, 25.67]], "relaxed_positions_A": [[0.0, 0.0, 6.6], [1.92, 1.11, 7.36], [0.0, 2.21, 8.16], [1.92, 1.11, 9.68], [-0.0, 2.22, 10.47], [3.83, 6.64, 11.25], [0.0, 2.21, 12.81], [0.0, 0.0, 13.59], [1.92, 1.11, 14.38], [0.0, 0.0, 15.94], [1.92, 1.11, 16.72], [0.0, 2.21, 17.51], [1.91, 1.09, 19.11], [0.02, 2.22, 19.82], [7.59, 0.04, 20.8], [0.13, 2.32, 22.56], [3.74, 6.64, 23.01], [1.51, 1.85, 25.29], [-1.91, 3.32, 6.6], [0.0, 4.43, 7.36], [-1.92, 5.54, 8.16], [0.0, 4.43, 9.68], [-1.92, 5.54, 10.47], [5.75, 3.32, 11.25], [-1.92, 5.53, 12.81], [5.75, 3.32, 13.59], [0.0, 4.43, 14.38], [5.75, 3.32, 15.94], [0.0, 4.43, 16.72], [-1.92, 5.53, 17.51], [-0.01, 4.42, 19.11], [-1.91, 5.55, 19.84], [5.76, 3.3, 20.71], [-1.88, 5.65, 22.29], [-1.92, 3.3, 22.87], [-1.0, 4.86, 24.91], [3.84, 0.0, 6.6], [5.75, 1.11, 7.36], [3.84, 2.21, 8.16], [5.75, 1.11, 9.68], [3.83, 2.22, 10.47], [0.0, 6.64, 11.25], [3.83, 2.21, 12.81], [3.83, 0.0, 13.59], [5.75, 1.11, 14.38], [3.83, 0.0, 15.94], [5.75, 1.11, 16.72], [3.83, 2.21, 17.51], [5.76, 1.11, 19.09], [3.83, 2.2, 19.81], [0.05, 6.62, 20.71], [3.76, 2.13, 22.31], [-0.0, 6.56, 22.98], [5.67, 1.1, 23.76], [1.92, 3.32, 6.6], [3.84, 4.43, 7.36], [1.92, 5.54, 8.16], [3.84, 4.43, 9.68], [1.92, 5.54, 10.47], [1.92, 3.32, 11.25], [1.92, 5.53, 12.81], [1.92, 3.32, 13.59], [3.83, 4.43, 14.38], [1.92, 3.32, 15.94], [3.83, 4.43, 16.72], [1.92, 5.53, 17.51], [3.85, 4.45, 19.12], [1.91, 5.52, 19.83], [1.95, 3.31, 20.71], [1.82, 5.43, 22.41], [2.1, 3.31, 23.02], [3.98, 4.5, 23.79], [-1.74, 3.03, 36.64], [0.32, 0.73, 35.74], [-0.76, 5.95, 35.75], [2.92, 2.41, 35.74], [2.11, 5.24, 35.24], [0.24, 2.92, 34.47], [-2.62, 4.79, 34.47], [4.86, 1.37, 34.47], [2.11, 0.81, 33.51], [0.16, 5.22, 33.0], [3.09, 3.57, 33.0], [6.9, 0.29, 33.0], [-1.73, 3.03, 32.2], [4.05, 0.81, 31.44], [1.13, 2.5, 31.44], [-2.7, 5.77, 31.44], [2.11, 5.24, 30.69], [3.93, 3.03, 30.0], [-0.71, 1.28, 29.97], [-0.72, 4.77, 29.95], [2.11, 0.83, 29.2], [4.06, 5.25, 28.45], [4.91, 0.26, 28.49], [1.13, 3.53, 28.46], [-1.75, 3.01, 27.96], [0.17, 0.87, 26.97], [-0.84, 5.7, 26.99], [3.0, 2.29, 26.73], [2.09, 5.25, 26.31], [0.05, 3.24, 25.68], [4.76, 4.28, 25.66], [5.39, 1.41, 25.69]], "largest_force_eV_per_A": 0.046}, "notes_on_the_results": {"warnings": ["The Fermi level has reached r²SCAN's own conduction band, whose carriers hold it back, so the barriers are less sure. The edges are read just behind the relaxed atoms.", "The joined cell has rearranged, moving an atom of O in CeO₂ by 1.7 Å, and another search could end elsewhere.", "The crystals have begun to react or mix, and the values include that. These atoms have lost at least half of their shortest bonds to their own crystal, and are bonded to the other: 1 O of CeO₂ (from Ce to Nb)."]}, "run_times": ["structure search with the learned potential PET-MAD and D3 (104 atoms): 209 s on 16 vCPUs (AMD EPYC).", "r²SCAN+rVV10 potentials and edges of a bulk crystal in our DFT code (3 atoms): 14 s on 16 vCPUs (AMD EPYC).", "HSE06 band edges of a bulk crystal in our DFT code (3 atoms): 74 s on 16 vCPUs (AMD EPYC).", "r²SCAN+rVV10 relaxation of a slab in our DFT code, 3 runs (72 to 104 atoms): 618 to 22,018 s each on 16 vCPUs (AMD EPYC, Intel Xeon).", "r²SCAN+rVV10 single point of a slab in our DFT code, 3 runs (72 to 104 atoms): 889 to 23,496 s each on 16 vCPUs (AMD EPYC, Intel Xeon).", "r²SCAN+rVV10 relaxation of a slab in our DFT code, 2 runs (32 atoms): 137 to 179 s each on 16 vCPUs (Intel Xeon).", "r²SCAN+rVV10 single point of a slab in our DFT code, 2 runs (32 atoms): 44 to 66 s each on 16 vCPUs (Intel Xeon)."]}